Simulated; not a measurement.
{"reaction": "WO2Cl2 + CH3SH → WO2(CH3S)Cl + HCl", "what": "Protolysis in the gas: the CH3S of CH3SH takes the place of Cl on W, and that leaves with its H.", "about": "One reaction of two uncharged molecules in the gas. The first is a precursor for atomic layer or chemical vapour deposition, a fragment of one or the product of its earlier exchanges, and the other a co-reactant, etchant, by-product or radical that it may meet. Such reactions run where doses overlap, and are only analogues of those on a surface. The reaction was listed by rule, so the same pair may react faster in another way, and its molecules may never have been made. Each is taken as a monomer, though some, such as BH3 and many of Al's, dimerise. Formulas show which atoms are joined, and no multiple bonds.", "method": {"program": "PySCF 2.15.1, in Gaussian basis sets with density fitting. Elements beyond Kr have scalar-relativistic core potentials, and lighter ones no relativity.", "search": "The learned potential OrbMol-v2 searched each molecule's shapes, conformers and spins. It sought the path from random guesses with the bonds half made, and by drawing the free molecules together, and followed each saddle down on both sides. Isomers of one complex are taken to interconvert freely.", "structures": "The lowest few forms of each molecule and the lowest path's saddles were relaxed in ωB97X-D3(BJ), in def2-TZVP with def2-SVP on C and H. So were that path's intermediates, and the reactants' complex and the deepest one where the potential binds them by over 34 kJ/mol, in one whole spin. That functional also gave the harmonic vibrations (by finite differences), the dipoles, the Mayer bond orders and the Hirshfeld charges, whose free atoms are spherical, spin-restricted Hartree–Fock ones.", "energies": "Single points on those structures in def2-TZVPD, with no counterpoise correction. ωB97M-V is the main method, and each molecule has the spin that is lowest in it. Open shells are unrestricted, and so is a singlet saddle, pair's complex or molecule with a partly filled d shell, where ωB97X-D3(BJ) finds that lower. Those states were tested for stability only in that functional, from which the others start. The d⁰ molecules of Cr, Ru and Os were tested too, unless a doubt says otherwise, but are taken as open shells only where all four functionals prefer that by 8 kJ/mol or more, since exact exchange favours it. Other singlet molecules are restricted and untested. r²SCAN has no exact exchange, and usually puts barriers too low. Spin–orbit coupling is left out, but for the levels of free O, OH and halogen atoms, which are from separate first-order PBE0 runs in our DFT code.", "CCSD(T)": "On restricted Hartree–Fock orbitals with a frozen core, in def2-TZVPP, plus MP2's change on going to def2-QZVPP. It isn't extrapolated to a complete basis. Transition metals' outer s and p shells, and the d shells of Ga to Br and In to I, are correlated in these valence bases with no counterpoise correction, which overbinds their saddles and complexes (by up to 26 kJ/mol, or 39%, in a few tests in MP2).", "thermal_terms": "Ideal gases at 1 bar, of rigid rotors with unscaled harmonic vibrations, each in one conformer. The entropy of modes under about 100 cm⁻¹ is damped by Grimme's formula. All the methods share these terms.", "rates": "Transition-state theory from the free reactants over each saddle, with Eckart's tunnelling. That is in series with their meeting, as hard spheres 5 Å across, and with the products' parting, by detailed balance with such a meeting (or for a single product, with its falling apart at kT/h). They're forward rates, in the limit of high pressure, with any complex in a steady state. An error of 10 kJ/mol changes one eightfold at 300 °C. The shared entropies' error can be tenfold too, and isn't in the spread."}, "known_errors": ["Against measurements on small molecules, ωB97M-V missed three of our five marks. Its reaction enthalpies are off by 7 kJ/mol on average (8%) in 27 cases with no transition metal, which passed, and by 20 (24%) in 14 with one, which missed. Its 16 rates of abstraction are off threefold on average, which passed. Its 12 other rates are off twentyfold, and their changes between like cases by 106%, which missed. The worst are its only two of transition metals: Ti(NMe2)4 with NH3 is ten million times too slow, for no known reason, and Fe(CO)4 with H2, which changes spin, 20,000 times too fast. Its 20 activation energies are off by 7 kJ/mol (42%), which missed. In that order CCSD(T), which lacks that Ti case, is off by 6%, 16%, elevenfold, eightfold and 21%. Four more cases have no calculated rate. Nearly all the rates are of silanes and germanes, and none is of Mo, W, Ru, Rh or Ir, nor of an exchange between centres, a silylation, an addition to an oxo or a transfer of O.", "In 47 random cases with a rate, most of them small, a separate search from other random starts gave one over ten times higher in 1 (2%), by 300,000 times, and over ten times lower in 2.", "DFT refines only the potential's lowest saddle for a stage, unless that fails. "], "molecules": {"WO2Cl2": {"spin": "singlet", "reacting_bonds": ["W–Cl 2.25 Å, order 1.09"], "charges_e": ["W +0.78"], "dipole_D": 1.84, "symmetry_number": 2}, "CH3SH": {"spin": "singlet", "reacting_bonds": ["H–S 1.34 Å, order 0.98"], "dipole_D": 1.59, "symmetry_number": 1}, "WO2(CH3S)Cl": {"spin": "singlet", "reacting_bonds": ["W–S 2.29 Å, order 1.22"], "charges_e": ["W +0.71"], "dipole_D": 3.62, "symmetry_number": 1}, "HCl": {"spin": "singlet", "reacting_bonds": ["H–Cl 1.28 Å, order 0.99"], "dipole_D": 1.26, "symmetry_number": 1}}, "reaction_enthalpy_at_298_K_kJ_mol": {"ωB97M-V": 23.3, "PW6B95-D3(BJ)": 20.2, "PBE0-D3(BJ)": 17.9, "r²SCAN-D4": 20.6, "CCSD(T)": 18.9, "range": "5.4 kJ/mol, 27% of their mean size", "signs": "agree"}, "of_which_zero_point_kJ_mol": -4.1, "reaction_entropy_at_298_K_J_mol_K": -9.5, "ωB97M-V_reaction_free_energy_at_1_bar_kJ_mol": {"100 °C": 27.3, "200 °C": 28.7, "300 °C": 30.1, "400 °C": 31.5}, "paths": [{"whole_spin": "singlet", "tries": 192, "path": "The lowest found. A lower one may exist.", "stages": [{"saddle_between": "the reactants' complex and the products' complex, by descents in DFT", "imaginary_mode_cm-1": "303i", "enthalpy_over_the_free_reactants_at_298_K_kJ_mol": {"ωB97M-V": 55.7, "PW6B95-D3(BJ)": 50.5, "PBE0-D3(BJ)": 38.2, "r²SCAN-D4": 38.0, "CCSD(T)": 50.3, "range": "17.7 kJ/mol, 38% of their mean size", "signs": "agree"}, "of_which_zero_point_kJ_mol": -3.9, "entropy_at_298_K_J_mol_K": -165.1, "parting": ["W–Cl 2.74 Å, order 0.41", "H–S 1.79 Å, order 0.31"], "forming": ["W–S 2.43 Å, order 0.82", "H–Cl 1.42 Å, order 0.64"], "charge_on_the_first_reactants_atoms_e": -0.14, "structure_Å": "W 0.00 0.00 0.00; Cl -1.61 2.08 0.78; Cl -2.07 -0.82 -0.55; O 0.71 0.73 -1.34; O 0.83 -1.45 0.24; C 0.36 -0.02 3.14; H 0.81 -1.01 3.03; H 0.60 0.39 4.13; H -0.73 -0.09 3.05; S 1.06 1.10 1.89; H -0.41 2.06 1.55"}], "lowest_complexes_found": [{"what": "the reactants' complex", "enthalpy_over_the_free_reactants_at_298_K_kJ_mol": {"ωB97M-V": -41.4, "PW6B95-D3(BJ)": -42.8, "PBE0-D3(BJ)": -47.3, "r²SCAN-D4": -44.9, "range": "5.9 kJ/mol, 13% of their mean size", "signs": "agree"}, "entropy_at_298_K_J_mol_K": -161.8, "parting": ["W–Cl 2.34 Å, order 0.93", "H–S 1.34 Å, order 0.95"], "forming": ["W–S 2.60 Å, order 0.51", "H–Cl 3.11 Å, order 0.00"], "charge_on_the_first_reactants_atoms_e": -0.33}]}], "rates": {"°C": [100, 200, 300, 400], "log10_rate_constant_cm3_per_molecule_and_s": {"ωB97M-V": [-22.9, -21.1, -19.9, -19.1], "PW6B95-D3(BJ)": [-22.2, -20.5, -19.5, -18.7], "PBE0-D3(BJ)": [-20.4, -19.2, -18.3, -17.7], "r²SCAN-D4": [-20.4, -19.2, -18.3, -17.7], "CCSD(T)": [-22.1, -20.5, -19.4, -18.7], "range": [2.5, 1.9, 1.6, 1.4]}, "ωB97M-V_log10_chance_per_collision": [-13.4, -11.7, -10.6, -9.7], "ωB97M-V_limited_at_300_°C_by": "a saddle", "ωB97M-V_tunnelling_factor_at_the_highest_saddle": [1.1, 1.0, 1.0, 1.0]}, "run_times": ["search over shapes, conformers and spins, with the learned potential OrbMol-v2, 4 runs (2 to 9 atoms): 10 to 22 s each on 4 vCPUs (AMD EPYC, Intel Xeon).", "ωB97X-D3(BJ) relaxations and vibrations, and single points in four functionals, in PySCF, 2 runs (5 to 9 atoms): 180 to 542 s each on 8 vCPUs (AMD EPYC, Intel Xeon).", "ωB97X-D3(BJ) relaxations and vibrations, and single points in four functionals, in PySCF, 2 runs (2 to 6 atoms): 8 to 39 s each on 4 vCPUs (AMD EPYC).", "search for a reaction's path, with the learned potential OrbMol-v2, 2 runs (11 atoms): 204 to 388 s each on 16 vCPUs (AMD EPYC).", "ωB97X-D3(BJ) saddle search and vibrations, and single points in four functionals, in PySCF (11 atoms): 1,380 s on 8 vCPUs (AMD EPYC).", "ωB97X-D3(BJ) relaxation of a complex, its vibrations, and single points in four functionals, in PySCF (11 atoms): 1,124 s on 8 vCPUs (AMD EPYC).", "CCSD(T) in a triple-zeta basis, and MP2 in that and a quadruple-zeta one, in PySCF, 2 runs (9 to 11 atoms): 690 to 2,575 s each on 16 vCPUs (AMD EPYC).", "CCSD(T) in a triple-zeta basis, and MP2 in that and a quadruple-zeta one, in PySCF (5 atoms): 248 s on 8 vCPUs (AMD EPYC).", "CCSD(T) in a triple-zeta basis, and MP2 in that and a quadruple-zeta one, in PySCF, 2 runs (2 to 6 atoms): 4 to 28 s each on 4 vCPUs (AMD EPYC)."]}